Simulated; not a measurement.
{"film": "amorphous InGaZnO₄ of low density (4.75 g/cm³)", "defect": "a doubly ionised oxygen vacancy", "series": "Oxygen vacancies in whole cells of amorphous In–Ga–Zn oxides, from film to film", "method": "Plane-wave PAW DFT in our DFT code, at the one k-point (¼, ¼, ¼) and at the film's own fixed lattice. r²SCAN found the structures, with the middle of a smooth cutoff at 330 eV in the searches and then at 540 eV. HSE06, DD-PBE0 and HISS are single points at those structures, at 510 eV. DD-PBE0 has 1/ε∞ = 0.337 of exact exchange, by the film's calculated ε∞, and HISS is a double range-separated hybrid. An even number of electrons was relaxed without spin, and then tested for a lower magnetic state in r²SCAN, but not in the hybrids. \"HSE06, relaxed\" has each structure converged again in HSE06. The search alone was at the k-point (½, ½, ½). A site is named by the metals about its O in the perfect film. A vacancy's site is the O's place that is left over when all O are matched to those by the least movement. The vacancy was relaxed at every O, and again with each near O halfway into it. Further starts came from a learned potential, which relaxed nine hard shakes at every O, and annealed the 16 lowest sites for 16 ps at up to 900 K. The neutral vacancy was relaxed at every O and about the lowest ionised forms, with metals drawn together, but had no anneal of its own, which may raise the level. A neutral form counts only if it keeps its electrons, though one that gives them to the conduction band may lie lower. A minimum or a hop wasn't kept if its atoms that move over 0.5 Å (16 or more, for a neutral form) form a chain across the cell, and so join their own images. A glass can relax for good when it's disturbed. So at low or limiting minima the defect was undone and the film relaxed, and any gain of over 0.05 eV was added back there, and at each minimum that is nearer to that film than to the first. That test can miss a gain, so a low site may still owe some of its depth to one. It can also find a gain that a form hadn't taken, which puts that form too high. A vacancy's O was put back in its own place and in other holes, 24 of them for the lowest sites. Hops between those minima were then tried in rounds, the likeliest to carry the flow first, by nudged elastic bands, and each saddle was converged and relaxed down both sides. It gets the lesser of their gains, and lies no lower than either. A converged elastic band also joins its own ends, at its top, and a low one that failed to was run longer, with twice the images. A band can step over a narrow saddle or a gain, or pass through a minimum or a hop that spans the cell, and so may join its ends too low. A minimum's chain across the cell was counted from the first film. But once the search had ended, up to two refused minima of charge +2 were tested further, if they lay over 0.05 eV under the lowest and had no chain as counted from a film that had relaxed for good. Each was kept if it stayed that low after more tests for a gain, and also after allowing for its change against plain vacancies in a cell four times as large. A gain that those tests found was also added back at any kept minimum that is nearer to its film than to every earlier one. The long-range barrier is the top of the lowest way that was found from a site to its own periodic image, over the cell's lowest site, without the zero-point energy. The diffusivity D is that of one defect in equilibrium on the whole periodic network, as the mean of three axes. The search aims at the lowest way in any direction, so D is often that of one channel, which repeats from cell to cell. Rates are from harmonic transition-state theory with quantum modes and no thermal expansion, times Skodje and Truhlar's tunnelling factor for a parabolic barrier. A prefactor is one saddle's rate divided by exp(−barrier/kT), so it includes the zero-point energy, which the barrier leaves out. Every method's rate has r²SCAN's prefactor, in which any other mode within 15 cm⁻¹ of zero counts as 15. The modes are the whole cell's, at the search's settings. A site's share of the time includes its vibrations' free energy, and a rate from the lowest site counts only for that site's share. Only the sites and saddles that matter most were converged at 540 eV, and have their own hybrids and modes. The rest keep the search's energies, moved as those moved on average, though a hybrid can reorder them by a few tenths of an eV. A linear fit of ours, of the hybrids' energies to interatomic distances, then picked any further minima of charge +2 that a hybrid might put under the lowest, and up to three of those were converged too. One was passed over if it lay in another relaxed film, or if its own or a neighbour's undoing showed a gain in r²SCAN, or by that fit one of over half its depth in a hybrid. No value is the fit's. It also picked saddles to converge, where their assumed heights made a hybrid's way across seem too low or too high. A step's free energy is never taken as lower than that of either end. Where unconverged minima more than halved D in that way, the weightiest were converged too. A missed hop would make D too low, and a missed deeper site too high. A real film also has rarer and deeper sites than one cell, and other defects that trap, so fewer defects should move more slowly there. A formation energy has the Fermi level at the same method's conduction edge, with the atoms at rest, counts O from ½O₂ and H from ½H₂, and has Kumagai and Oba's correction for a charge's images, as the mean over the cell's converged structures at that charge. The level is the Fermi level at which the lowest forms that were found at the two charges tie, wherever they lie in the cell. It's counted from that edge, so one in the gap is negative. D is the vacancy's, as the net flow of O that it carries, and not a tracer's. D at the edge is for the Fermi level at the conduction edge, if the ionised vacancy freely becomes the cell's lowest neutral one, which is assumed not to move. That one's hops would raise it, and a lower neutral form would lower it. It leaves out the charge +1, and the change in vibrations between those two. In, Ga and Zn count as bonded to O within 2.65, 2.35 and 2.5 Å, and to H within 2.45, 2.2 and 2.25. A bond to O is broken or made if it passes that by 0.15 Å on both sides.", "film's_making": "The film is modelled by 8 cubic, periodic and stoichiometric cells of 168 atoms, with no surface and no hydrogen of their own. A learned potential cooled each from a melt, at 10 K/ps from 1,900 to 700 K, in a swollen box that it then released, which left it less dense, with wider voids. r²SCAN relaxed the cells to zero pressure, though a cube keeps a shear stress of about 1 GPa, and aged them: it put a vacancy (neutral, and +2) or a proton at each O, or a hydride beside each metal atom, relaxed, undid that and relaxed again, and kept any form that was over 0.04 eV lower with no O–O or metal–metal bond. A wider search can still find lower ones. A sputtered or ALD film isn't made so, and its structure may differ.", "known_errors": "An ionised vacancy's change fills much of so small a cell, so one cell's figures are rough. In six cells of different compositions, r²SCAN's search went on with more starts at every O, about 65% more hops and a longer anneal at 1,000 K. That found a lower way across in three, by 0.10 to 0.32 eV, and moved the barrier by 0.13 eV (root mean square; 9%) and D at 300 °C by 0.9 of a decade. In 12 cells the lowest site and the two weightiest saddles were converged again in a cell eight times as large, in r²SCAN at the lower cutoff and with no new search. The heights of 19 saddles moved by 0.27 eV (root mean square; 19% of the mean barrier), and by up to 0.8, while 5 didn't converge. None of those cells was of lowered density. A minimum that is nearer to several relaxed films than to the first takes the greatest of their gains, which may be too much. At the search's own sites every method takes r²SCAN's gain, which the lowest has in about a third of the cells. Some of a site's depth in a hybrid may be a gain of the film's that r²SCAN lacks. The remaining tests were of single hops in such films. At the full cutoff and with opposite finite differences, 12 hops' r²SCAN prefactors moved by 0.08 of a decade (root mean square; 20%), but the harmonic approximation itself wasn't tested. At the same structures, 31 r²SCAN barriers differed in VASP by 0.05 eV (root mean square; 6%). Against the RPA at the same structures, 36 barriers of defects with H were on average 12% lower in r²SCAN, and 7 to 8% in HSE06 and DD-PBE0, while HISS's scattered by 12%. For 24 of bare vacancies, the root mean square difference was 5% in HSE06 and DD-PBE0, 10% in r²SCAN and 14% in HISS.", "lab_check": "We found no measured barrier or rate that is known to be this defect's, so these values are unchecked. Models of films' anneals and transistors' drift that were built on like calculations have missed their tests against measurements.", "cell": {"name": "cell 2", "atoms": "In24 Ga24 Zn24 O96", "side_Å": 13.91, "film's_density_g/cm³": 4.75, "defects_per_cm³": "4e+20"}, "search": "669 relaxations and 630 tried hops gave 553 minima and 330 saddles that were kept. Of those, 4 sites and 13 tops were converged at 540 eV and kept, which in r²SCAN at 300 °C have 100% of the defect's time and 66% of the resistance. The main ones are given.", "lowest_sites": [{"site": "O 148 (InGaZn)", "film's_change": {"furthest_move": "Zn by 3.29 Å", "move_over_0.5_Å": "3 Zn, 12 O and 4 Ga", "bonds_broken": "1 In–O, 2 Ga–O and 5 Zn–O", "bonds_made": "2 In–O, 3 Ga–O and 6 Zn–O"}, "over_the_lowest_eV": {"r²SCAN": 0.0, "HSE06": 0.11, "DD-PBE0": 0.33, "HISS": 0.55, "HSE06, relaxed": 0.1}, "share_of_the_defect's_time_in_r²SCAN": {"100 °C": "100%", "400 °C": "100%"}}, {"site": "O 91 (InGa2)", "film's_change": {"furthest_move": "O by 1.56 Å", "move_over_0.5_Å": "5 O, 2 Ga, 1 Zn and 2 In", "bonds_broken": "2 In–O, 1 Ga–O and 3 Zn–O", "bonds_made": "2 In–O, 4 Ga–O and 1 Zn–O"}, "over_the_lowest_eV": {"r²SCAN": 0.21, "HSE06": 0.0, "DD-PBE0": 0.0, "HISS": 0.0, "HSE06, relaxed": 0.0}, "share_of_the_defect's_time_in_r²SCAN": {"100 °C": "0%", "400 °C": "0%"}}], "lowest_way_across_in_r²SCAN": {"steps": 14, "sites": "O 129 (InGaZn), O 79 (InZn2), O 93 (Ga2Zn), O 137 (InGa2), O 93 (Ga2Zn), O 137 (InGa2), O 151 (InZn2), O 129 (InGaZn)"}, "limiting_steps": [{"step": "the film rearranges about the defect", "top": "a saddle", "sites": ["InZn2"], "O_moves_Å": 1.4, "film's_change": {"furthest_move": "O by 1.40 Å", "move_over_0.5_Å": "7 O, 3 Ga and 2 Zn", "bonds_broken": "3 Ga–O and 3 Zn–O", "bonds_made": "3 Ga–O and 2 Zn–O"}, "moving_O's_metals": "Ga at 1.77 Å (4 O), Zn at 1.90 Å (4 O)", "atoms_within_3.5_Å_of_the_moving_O_xyz": "O 0.00 0.00 0.00; Ga -0.46 0.72 1.55; Zn 1.60 0.35 -0.98; Ga 1.22 -1.45 1.86; O 1.25 0.38 2.44; O -0.14 2.72 -1.30; Ga -1.53 1.74 -1.96; O 2.34 1.92 0.21; O 2.19 -1.33 -1.67; Ga 0.69 3.00 0.29; O -1.92 0.01 2.44; O -0.36 2.56 1.78; O -0.29 -2.44 1.96; O -2.79 0.52 -1.44", "imaginary_wavenumber_cm⁻¹": 156, "over_the_lowest_site_eV": {"r²SCAN": 1.93, "HSE06": 1.73, "DD-PBE0": 1.9, "HISS": 2.05, "HSE06, relaxed": 1.72}, "prefactor_from_r²SCAN's_lowest_site_THz": {"100 °C": 11.0, "200 °C": 15.0, "300 °C": 17.0, "400 °C": 19.0}, "share_of_the_network's_resistance_in_r²SCAN": {"100 °C": "15%", "400 °C": "14%"}}, {"step": "the film rearranges about the defect", "top": "a saddle", "sites": ["InZn2"], "O_moves_Å": 1.47, "film's_change": {"furthest_move": "O by 1.47 Å", "move_over_0.5_Å": "4 O and 3 Ga", "bonds_broken": "3 Ga–O", "bonds_made": "2 Ga–O and 2 Zn–O"}, "moving_O's_metals": "Ga at 1.77 Å (4 O), Zn at 1.90 Å (4 O)", "atoms_within_3.5_Å_of_the_moving_O_xyz": "O 0.00 0.00 0.00; Ga -0.44 0.74 1.55; Zn 1.58 0.40 -0.99; Ga 1.22 -1.46 1.80; O 1.29 0.39 2.40; O 2.30 1.98 0.15; O 2.21 -1.27 -1.66; O -0.18 2.74 -1.33; O -0.29 -2.44 1.83; O -1.86 -0.01 2.47; Ga -1.57 1.78 -2.00; Ga 0.65 3.05 0.27; O -0.38 2.57 1.76; O -2.82 0.55 -1.47", "imaginary_wavenumber_cm⁻¹": 155, "over_the_lowest_site_eV": {"r²SCAN": 1.86, "HSE06": 1.77, "DD-PBE0": 1.91, "HISS": 2.07, "HSE06, relaxed": 1.74}, "prefactor_from_r²SCAN's_lowest_site_THz": {"100 °C": 1.4, "200 °C": 1.9, "300 °C": 2.2, "400 °C": 2.4}, "share_of_the_network's_resistance_in_r²SCAN": {"100 °C": "14%", "400 °C": "5%"}}, {"step": "O moves into the vacancy", "top": "a saddle", "sites": ["InZn2", "InGaZn"], "O_moves_Å": 1.81, "film's_change": {"furthest_move": "O by 1.81 Å", "move_over_0.5_Å": "5 O and 1 Zn", "bonds_broken": "2 Ga–O and 2 Zn–O", "bonds_made": "2 Zn–O"}, "moving_O's_metals": "Zn at 1.97 Å (4 O), Zn at 2.08 Å (4 O), In at 2.14 Å (5 O)", "atoms_within_3.5_Å_of_the_moving_O_xyz": "O 0.00 0.00 0.00; Zn -1.87 -0.56 0.21; Zn 0.59 1.87 0.69; In 0.73 -1.16 1.64; Ga 1.11 -1.11 -2.12; O -1.86 -1.74 -1.38; O -0.83 -2.63 1.12; O 2.05 0.32 2.19; O 2.36 1.94 -0.11; O -0.65 3.10 -0.06; Ga -0.74 -3.03 -0.71; O 1.03 -2.80 -1.42; O 3.33 -0.68 -0.27", "imaginary_wavenumber_cm⁻¹": 100, "over_the_lowest_site_eV": {"r²SCAN": 1.88, "HSE06": 1.86, "DD-PBE0": 2.08, "HISS": 2.25, "HSE06, relaxed": 1.85}, "prefactor_from_r²SCAN's_lowest_site_THz": {"100 °C": 9.0, "200 °C": 9.9, "300 °C": 10.0, "400 °C": 11.0}, "share_of_the_network's_resistance_in_r²SCAN": {"100 °C": "12%", "400 °C": "3%"}, "sets_the_barrier_in": ["r²SCAN"]}, {"step": "the film rearranges about the defect", "top": "a saddle", "sites": ["Ga2Zn"], "O_moves_Å": 1.06, "film's_change": {"furthest_move": "Zn by 1.47 Å", "move_over_0.5_Å": "1 Zn, 3 O and 1 Ga", "bonds_broken": "1 Ga–O", "bonds_made": "1 Ga–O and 2 Zn–O"}, "moving_O's_metals": "Ga at 1.87 Å (4 O), Ga at 2.07 Å (4 O), In at 2.11 Å (4 O), Zn at 2.46 Å (3 O)", "atoms_within_3.5_Å_of_the_moving_O_xyz": "O 0.00 0.00 0.00; Ga 0.34 -1.41 1.19; Ga 1.99 -0.16 -0.55; In -0.39 1.26 -1.65; Zn -0.53 1.46 1.90; O 2.13 -0.78 1.26; O 1.63 0.93 -1.99; O -0.04 -2.93 0.29; O 1.20 1.94 2.04; O -0.65 -1.30 2.71; O -1.14 2.95 -0.86; O -2.16 1.02 2.50", "imaginary_wavenumber_cm⁻¹": 64, "over_the_lowest_site_eV": {"r²SCAN": 1.9, "HSE06": 1.84, "DD-PBE0": 2.02, "HISS": 2.12, "HSE06, relaxed": 1.84}, "prefactor_from_r²SCAN's_lowest_site_THz": {"100 °C": 1.4, "200 °C": 1.9, "300 °C": 2.3, "400 °C": 2.6}, "share_of_the_network's_resistance_in_r²SCAN": {"100 °C": "3%", "400 °C": "5%"}, "sets_the_barrier_in": ["HSE06", "DD-PBE0", "HISS", "HSE06, relaxed"]}], "long-range_barrier_eV": {"r²SCAN": 1.88, "HSE06": 1.84, "DD-PBE0": 2.02, "HISS": 2.12, "HSE06, relaxed": 1.84}, "its_range_across_methods": {"eV": 0.28, "percent_of_their_mean": 14}, "that_barrier_plus_the_lowest_site's_formation_energy_eV": {"r²SCAN": 4.47, "HSE06": 4.78, "DD-PBE0": 6.18, "HISS": 5.75, "HSE06, relaxed": 4.83}, "plainly_relaxed_vacancies_over_the_lowest_site_in_r²SCAN_eV": {"least": 0.33, "median": 1.82}, "level_(+2/0)_between_the_lowest_forms,_from_the_conduction_edge_eV": {"r²SCAN": 0.01, "HSE06": -0.23, "DD-PBE0": -0.77, "HISS": -0.38, "HSE06, relaxed": -0.26}, "diffusivity": {"100 °C": {"log10_of_D_in_cm²/s": {"r²SCAN": -27.0, "HSE06": -24.6, "DD-PBE0": -26.7, "HISS": -28.3, "HSE06, relaxed": -24.6}, "range_in_decades": 3.7, "log10_of_D_at_the_edge": {"r²SCAN": -27.1, "HSE06": -30.3, "DD-PBE0": -47.4, "HISS": -38.6, "HSE06, relaxed": -30.9}}, "200 °C": {"log10_of_D_in_cm²/s": {"r²SCAN": -21.5, "DD-PBE0": -21.0, "HISS": -22.4}, "range_in_decades": 2.8, "log10_of_D_at_the_edge": {"r²SCAN": -21.7, "HSE06": -23.8, "DD-PBE0": -37.3, "HISS": -30.4, "HSE06, relaxed": -24.3}}, "300 °C": {"log10_of_D_in_cm²/s": {"r²SCAN": -17.9, "HSE06": -16.3, "DD-PBE0": -17.3, "HISS": -18.5, "HSE06, relaxed": -16.3}, "range_in_decades": 2.2}, "400 °C": {"log10_of_D_in_cm²/s": {"r²SCAN": -15.4, "HSE06": -14.0, "DD-PBE0": -14.8, "HISS": -15.7, "HSE06, relaxed": -14.0}, "range_in_decades": 1.7, "log10_of_D_at_the_edge": {"r²SCAN": -15.6, "HSE06": -16.6, "DD-PBE0": -26.0, "HISS": -21.3, "HSE06, relaxed": -16.9}}}, "Arrhenius_fit_of_D": {"activation_energy_eV": {"r²SCAN": 1.92, "HSE06": 1.76, "DD-PBE0": 1.98, "HISS": 2.1, "HSE06, relaxed": 1.77}, "log10_of_D0_in_cm²/s": {"r²SCAN": -1.0, "HSE06": -0.8, "DD-PBE0": 0.1, "HISS": 0.0, "HSE06, relaxed": -0.8}}, "notes": ["The defect was undone at 62 minima of charge +2, and gains of up to 0.55 eV were added back at 26 of all 553."], "run_times": ["rough r²SCAN relaxations of a search, in our DFT code, 194 runs (168 atoms): 44 to 1,243 s each on 4 vCPUs (AMD EPYC, Intel Xeon).", "rough r²SCAN searches for saddles, from guesses or nudged elastic bands, with their descents, in our DFT code, 288 runs (167 atoms): 137 to 6,797 s each on 4 vCPUs (AMD EPYC, Intel Xeon).", "r²SCAN relaxation and single point, in our DFT code, 4 runs (167 atoms): 213 to 755 s each on 8 vCPUs (AMD EPYC, Intel Xeon).", "single points in HSE06, DD-PBE0, HISS, with the search for lower states, in our DFT code, 17 runs (167 atoms): 42 to 58 s each on one H100.", "HSE06 relaxation and single point, in our DFT code, 4 runs (167 atoms): 25 to 31 s each on one H100.", "the whole cell's rough r²SCAN force constants, by finite differences, in our DFT code, 12 runs (167 atoms): 9,082 to 22,785 s each on 4 vCPUs (AMD EPYC, Intel Xeon).", "r²SCAN saddle search and single point, in our DFT code, 13 runs (167 atoms): 260 to 851 s each on 8 vCPUs (AMD EPYC, Intel Xeon).", "HSE06 saddle search and single point, in our DFT code, 13 runs (167 atoms): 31 to 82 s each on one H100.", "the whole cell's rough r²SCAN force constants, by finite differences, in our DFT code, 5 runs (167 atoms): 148 to 170 s each on one H100.", "the molecule O₂ in each method, in our DFT code (2 atoms): 75 s on one H200."]}